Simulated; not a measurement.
{"material": "P-6m2 LiPd(10-10) on Cm AlGa₃N₄(010) [wurtzite (11-20)]", "family": "metals on semiconductors and insulators", "design": {"substrate": "AlGa3N4", "film": "LiPd", "fit": 1}, "method": "One abrupt interface between two stoichiometric slabs in vacuum, at 0 K, with the film strained to the substrate. Indices are on the axes of each space group's standard setting. Each crystal was relaxed beforehand in r²SCAN+rVV10 in VASP. The learned potential PET-MAD ranked its faces and endings, and with D3 chose the arrangement, and but for magnetic metals and some other magnets set the film's thinning and inner displacements and each slab's far face, which DFT holds as they are. r²SCAN+rVV10 in our DFT code (PAW, 480 eV, dipole correction) relaxed up to 6 Å on each side of the interface, and the same atoms of each slab alone, for up to three pairs of endings. The values are those of the pair with the highest work of separation less the cost of its two cuts, which is the potential's less what the bare slabs gain in DFT. Band edges are those of the unstrained bulk crystals in HSE06, plus any spin–orbit shift from r²SCAN in VASP, lined up by the atoms' potentials in each slab's middle, and followed to the interface along any field there.", "check_against_measurements": {"summary": "The barriers were compared with published measurements on 249 pairs, whatever face was measured and with a pair's two barriers related by its measured gap, and were 0.45 eV off for electrons and 0.53 for holes (root mean square), with the largest misses on wide gaps. Their differences between two substrates under one metal beat predicting none, though for electrons only narrowly without the gaps of over 5 eV, but those between two metals on one substrate didn't: they were 0.44 eV off against 0.38, though 70% of those measured at 0.2 eV or more had the right sign. The works were compared with those of 62 pairs, mostly from liquid drops on ceramics or glass and then raised by 28% (the median by which the solid metals' calculated surface energies exceed their liquids' measured surface tensions), and were 0.76 J/m² too high on average, most of all on nitrides, SiC and diamond, and their differences were worse than predicting none (1.04 against 0.54 J/m²). The dipole is unchecked. Where two metals' barriers were calculated to differ by 0.65 eV or more, the measured difference was typically a third of that, so a ranking of metals is the calculation's, and may not hold in real contacts. The 25 electron barriers that were calculated at 0.6 eV or less, with 1.5 eV or more for holes, were 0.5 eV too low on average. About a fifth of the library was added after this comparison: most of its magnets, ordered alloys and semimetals, every crystal of over 24 atoms, and those with Pr, Nd or a noble gas. Eleven electron barriers with those metals, seven of them Cr's, were then 0.77 eV off, or 0.43 without Cr on BN, which was 2.2 eV too low. Three more were stopped unfinished.", "properties": {"electron barrier": {"bar": "missed, with an error in a change of substrate of 0.63 eV, against a bar of 0.40 and 1.31 for predicting no change", "least_change_taken_as_resolved": "0.65 eV"}, "hole barrier": {"bar": "missed, with an error in a change of substrate of 0.80 eV, against a bar of 0.40 and 1.71 for predicting no change", "least_change_taken_as_resolved": "0.8 eV"}}, "failed": {"a barrier's change between two metals on one substrate": "an error of 0.44 eV, against a bar of 0.40 and 0.38 for predicting no change", "work of separation": "an error in a change of 1.04 J/m², against a bar of 0.45 and 0.54 for predicting no change"}}, "known_limit": "Against measurements of liquid metals on crystals with a gap, this method's works of separation did worse than predicting no change. They are those of ideal, clean faces, and can be many times the measured ones, above all on diamond, SiC and nitrides. Our DFT code often warns that a k-mesh, which is shifted off Γ, lacks the crystal's symmetry. For 107 bulk crystals with that warning, the HSE06 gaps were within 0.1 eV of VASP's. Its effect on the slabs is untested.", "warnings": ["AlGa₃N₄ is a small ordered cell, which stands for a crystal whose mixed atoms are usually disordered. Its gap and band edges may differ from a random one's by a few tenths of an eV.", "Nothing tests how far the two crystals would react in time, or whether this interface could be grown. Other faces, endings or oxygen contents can give very different values."], "caution": "Some of these results are doubtful; see the notes after them.", "substrate": {"formula": "AlGa3N4", "space_group": "Cm", "lattice_lengths_A": [11.642, 3.161, 5.475], "face": "(010)", "cells_in_the_ending": 1, "outer_planes_before_relaxing": "AlGa₃N₄, AlGa₃N₄ at 1.6 Å", "on_the_relaxed_bare_face": "each element's outermost atom lies at a depth of 0.0 Å for N, 0.2 Å for Ga and 0.3 Å for Al", "hse06_gap_eV": 3.73, "r2scan_rvv10_gap_without_spin_orbit_coupling_eV": 2.87, "spin_orbit_coupling_included": true, "bare_ionisation_energy_eV": 6.68, "bare_electron_affinity_eV": 2.95}, "film": {"formula": "LiPd", "space_group": "P-6m2", "lattice_lengths_A": [2.76, 2.76, 4.127], "face": "(10-10)", "cells_in_the_ending": 1, "outer_planes_before_relaxing": "Pd, Li at 0.8 Å, Pd at 2.4 Å", "on_the_relaxed_bare_face": "each element's outermost atom lies at a depth of 0.0 Å for Pd and 0.4 Å for Li", "note": "The lattice lengths are the unstrained crystal's, and the bare levels the strained film's.", "bare_work_function_eV": 4.59}, "fit": "10 cells of LiPd(10-10) on 2 of AlGa₃N₄(010), with [1-210] along [001], in 112.5 Å² and 292 atoms; the film is strained by −0.4% and −0.8% in the plane and +0.7% along its normal", "values": {"electron_barrier_eV": 1.53, "hole_barrier_eV": 2.2, "work_of_separation_J_per_m2": 2.03, "shortest_distance_across_A": 1.99, "interface_dipole_eV": 0.11}, "standard_errors": {}, "definitions": {"electron_barrier_eV": "The substrate's conduction edge less the Fermi level.", "hole_barrier_eV": "The Fermi level less the substrate's valence edge.", "work_of_separation_J_per_m2": "The energy to part the interface into two relaxed slabs, with the film still strained.", "shortest_distance_across_A": "The shortest distance between an atom of the substrate and one of the film.", "interface_dipole_eV": "How far joining raises the film's levels against the substrate's, from where a common vacuum level puts them."}, "search": ["the learned potential PET-MAD, with D3's dispersion, relaxed 32 placings, and has a work of separation of 2.16 J/m² for this one", "AlGa₃N₄ ends, before relaxing and in one cell of its face, in AlGa₃N₄, AlGa₃N₄ at 1.6 Å", "LiPd ends, before relaxing and in one cell of its face, in Pd, Li at 0.8 Å, Pd at 2.4 Å", "AlGa₃N₄'s indices are on its ordered cell's axes, and its (010) is the (11-20) face of its parent wurtzite"], "other_endings": [], "bonding": "shortest distance across 1.99 Å (Li–N, the film's atom first); contacts within 1.17 times their covalent radii and 0.7 Å of both atoms' shortest: Li–N 3.6 per nm² at 1.99–2.32 Å, Pd–N 5.3 per nm² at 2.13–2.36 Å, Pd–Ga 6.2 per nm² at 2.39–2.87 Å, Pd–Al 1.8 per nm² at 2.43–2.54 Å, Li–Ga 4.4 per nm² at 2.55–2.90 Å, Li–Al 1.8 per nm² at 2.63–2.77 Å", "structure": {"cell_A": [[5.475, 0.0, 0.0], [0.002, 20.548, 0.0], [0.0, 0.0, 43.2]], "symbols": "Ga Ga Ga Al N N N N Ga Ga Ga Al N N N N Ga Ga Ga Al N N N N Ga Ga Ga Al N N N N Ga Ga Ga Al N N N N Ga Ga Ga Al N N N N Ga Ga Ga Al N N N N Ga Ga Ga Al N N N N Ga Ga Ga Al N N N N Ga Ga Ga Al N N N N Ga Ga Ga Al N N N N Ga Ga Ga Al N N N N Ga Ga Ga Al N N N N Ga Ga Ga Al N N N N Ga Ga Ga Al N N N N Ga Ga Ga Al N N N N Ga Ga Ga Al N N N N Ga Ga Ga Al N N N N Ga Ga Ga Al N N N N Ga Ga Ga Al N N N N Ga Ga Ga Al N N N N Ga Ga Ga Al N N N N Ga Ga Ga Al N N N N Ga Ga Ga Al N N N N Li Pd Li Pd Li Pd Li Pd Li Pd Li Pd Li Pd Li Pd Li Pd Li Pd Li Pd Li Pd Li Pd Li Pd Li Pd Li Pd Li Pd Li Pd Li Pd Li Pd Li Pd Li Pd Li Pd Li Pd Li Pd Li Pd Li Pd Li Pd Li Pd Li Pd Li Pd Li Pd Li Pd Li Pd Li Pd Li Pd Li Pd Li Pd Li Pd Li Pd Li Pd Li Pd Li Pd Li Pd Li Pd Li Pd Li Pd Li Pd Li Pd Li Pd", "substrate_atoms": 192, "positions_from_the_learned_potential_A": [[2.54, 5.03, 6.96], [1.08, 2.45, 6.98], [2.56, 20.45, 6.96], [1.09, 7.61, 6.99], [2.76, 3.22, 6.82], [0.88, 0.65, 6.71], [2.71, 8.36, 6.77], [0.9, 5.85, 6.75], [5.45, 10.28, 8.28], [3.67, 7.72, 8.29], [5.46, 5.15, 8.28], [3.66, 2.59, 8.31], [0.04, 8.32, 8.34], [3.65, 5.78, 8.32], [5.44, 3.2, 8.33], [3.65, 0.69, 8.32], [2.73, 5.14, 9.93], [0.92, 2.58, 9.94], [2.74, 0.01, 9.94], [0.92, 7.72, 9.94], [2.78, 3.17, 9.92], [0.9, 0.63, 9.9], [2.71, 8.34, 9.91], [0.91, 5.81, 9.91], [5.48, 10.27, 11.49], [3.65, 7.72, 11.49], [0.01, 5.16, 11.49], [3.65, 2.59, 11.49], [0.04, 8.31, 11.49], [3.65, 5.77, 11.49], [5.44, 3.21, 11.49], [3.66, 0.69, 11.49], [2.74, 5.14, 13.07], [0.91, 2.58, 13.07], [2.75, 0.02, 13.07], [0.92, 7.72, 13.07], [2.78, 3.17, 13.07], [0.91, 0.64, 13.07], [2.7, 8.34, 13.07], [0.92, 5.83, 13.07], [5.48, 10.27, 14.66], [3.65, 7.72, 14.66], [0.01, 5.16, 14.66], [3.65, 2.59, 14.66], [0.04, 8.31, 14.66], [3.65, 5.77, 14.66], [5.44, 3.21, 14.66], [3.66, 0.69, 14.66], [2.74, 5.14, 16.24], [0.91, 2.58, 16.24], [2.75, 0.02, 16.24], [0.92, 7.72, 16.24], [2.78, 3.17, 16.24], [0.91, 0.64, 16.24], [2.7, 8.34, 16.24], [0.92, 5.83, 16.24], [5.48, 10.27, 17.82], [3.65, 7.72, 17.82], [0.01, 5.16, 17.82], [3.65, 2.59, 17.82], [0.04, 8.31, 17.82], [3.65, 5.77, 17.82], [5.44, 3.21, 17.82], [3.66, 0.69, 17.82], [2.73, 5.13, 19.39], [0.91, 2.58, 19.4], [2.74, 0.02, 19.39], [0.93, 7.72, 19.36], [2.77, 3.18, 19.4], [0.91, 0.64, 19.4], [2.71, 8.34, 19.39], [0.92, 5.82, 19.4], [0.01, 10.28, 20.95], [3.68, 7.72, 20.94], [5.47, 5.14, 20.96], [3.65, 2.59, 20.96], [0.05, 8.33, 20.92], [3.64, 5.78, 20.98], [5.44, 3.2, 21.0], [3.64, 0.69, 20.99], [2.7, 5.17, 22.57], [0.93, 2.6, 22.6], [2.71, 0.01, 22.57], [0.96, 7.73, 22.44], [2.77, 3.22, 22.56], [0.9, 0.65, 22.57], [2.73, 8.35, 22.52], [0.9, 5.85, 22.55], [5.47, 10.25, 24.03], [3.8, 7.79, 24.05], [5.38, 5.17, 24.08], [3.8, 2.53, 23.94], [0.11, 8.34, 23.98], [3.58, 5.88, 24.12], [5.46, 3.26, 24.19], [3.66, 0.71, 24.08], [2.54, 15.3, 6.96], [1.08, 12.72, 6.98], [2.56, 10.17, 6.96], [1.09, 17.89, 6.99], [2.76, 13.49, 6.82], [0.88, 10.92, 6.71], [2.71, 18.64, 6.77], [0.9, 16.13, 6.75], [5.45, 0.0, 8.28], [3.67, 17.99, 8.29], [5.46, 15.43, 8.28], [3.67, 12.86, 8.31], [0.04, 18.6, 8.34], [3.65, 16.06, 8.32], [5.44, 13.48, 8.33], [3.65, 10.96, 8.32], [2.73, 15.41, 9.93], [0.92, 12.86, 9.94], [2.74, 10.29, 9.94], [0.92, 17.99, 9.94], [2.78, 13.45, 9.92], [0.9, 10.91, 9.9], [2.71, 18.61, 9.91], [0.91, 16.09, 9.91], [5.48, 20.55, 11.49], [3.65, 17.99, 11.49], [0.01, 15.43, 11.49], [3.65, 12.86, 11.49], [0.04, 18.59, 11.49], [3.65, 16.05, 11.49], [5.44, 13.48, 11.49], [3.66, 10.96, 11.49], [2.74, 15.41, 13.07], [0.92, 12.86, 13.07], [2.75, 10.29, 13.07], [0.92, 18.0, 13.07], [2.78, 13.45, 13.07], [0.91, 10.91, 13.07], [2.7, 18.62, 13.07], [0.92, 16.1, 13.07], [5.48, 20.55, 14.66], [3.65, 17.99, 14.66], [0.01, 15.43, 14.66], [3.65, 12.86, 14.66], [0.04, 18.59, 14.66], [3.65, 16.05, 14.66], [5.44, 13.48, 14.66], [3.66, 10.96, 14.66], [2.74, 15.41, 16.24], [0.92, 12.86, 16.24], [2.75, 10.29, 16.24], [0.92, 18.0, 16.24], [2.78, 13.45, 16.24], [0.91, 10.91, 16.24], [2.7, 18.62, 16.24], [0.92, 16.1, 16.24], [5.48, 20.55, 17.82], [3.65, 17.99, 17.82], [0.01, 15.43, 17.82], [3.65, 12.86, 17.82], [0.04, 18.59, 17.82], [3.65, 16.05, 17.82], [5.44, 13.48, 17.82], [3.66, 10.96, 17.82], [2.74, 15.41, 19.39], [0.92, 12.86, 19.38], [2.76, 10.29, 19.39], [0.91, 18.0, 19.39], [2.78, 13.46, 19.39], [0.93, 10.92, 19.39], [2.7, 18.62, 19.4], [0.92, 16.1, 19.4], [5.46, 0.0, 20.98], [3.65, 17.99, 20.96], [5.47, 15.43, 20.95], [3.66, 12.86, 20.95], [0.04, 18.59, 20.98], [3.63, 16.05, 20.99], [5.45, 13.48, 20.96], [3.68, 10.96, 20.98], [2.7, 15.39, 22.57], [0.94, 12.85, 22.53], [2.78, 10.29, 22.57], [0.91, 17.99, 22.56], [2.77, 13.44, 22.52], [0.96, 10.92, 22.54], [2.68, 18.62, 22.54], [0.9, 16.1, 22.58], [5.43, 20.52, 24.1], [3.67, 17.96, 24.04], [5.28, 15.35, 23.95], [3.67, 12.78, 24.03], [0.01, 18.61, 24.07], [3.56, 16.03, 24.19], [5.39, 13.47, 24.01], [3.69, 10.92, 24.18], [1.58, 15.6, 36.49], [0.22, 13.54, 35.52], [0.23, 15.6, 34.0], [1.59, 13.54, 33.15], [1.59, 15.6, 31.57], [0.22, 13.55, 30.78], [0.24, 15.58, 28.96], [1.57, 13.49, 28.44], [4.37, 15.79, 26.46], [0.28, 13.68, 26.08], [1.58, 11.49, 36.49], [0.22, 9.43, 35.52], [0.23, 11.49, 34.0], [1.59, 9.43, 33.15], [1.59, 11.49, 31.57], [0.24, 9.41, 30.74], [0.23, 11.45, 29.13], [1.63, 9.42, 28.33], [4.28, 11.38, 26.4], [0.15, 8.97, 26.16], [1.58, 7.38, 36.49], [0.21, 5.32, 35.52], [0.23, 7.38, 34.0], [1.59, 5.32, 33.15], [1.59, 7.38, 31.57], [0.22, 5.34, 30.8], [0.22, 7.41, 28.89], [1.62, 5.34, 28.44], [3.49, 7.52, 27.04], [0.16, 5.93, 26.39], [1.58, 3.27, 36.49], [0.21, 1.21, 35.52], [0.23, 3.27, 34.0], [1.59, 1.21, 33.15], [1.59, 3.27, 31.57], [0.23, 1.22, 30.78], [0.25, 3.3, 29.08], [1.62, 1.25, 28.4], [4.36, 3.52, 26.6], [0.25, 1.4, 26.14], [1.58, 19.71, 36.49], [0.22, 17.65, 35.52], [0.23, 19.71, 34.0], [1.59, 17.65, 33.15], [1.59, 19.71, 31.57], [0.22, 17.65, 30.81], [0.24, 19.75, 29.13], [1.55, 17.68, 28.48], [4.36, 19.89, 26.68], [0.29, 17.87, 26.08], [4.32, 15.6, 36.49], [2.95, 13.54, 35.52], [2.97, 15.6, 34.0], [4.33, 13.54, 33.15], [4.33, 15.6, 31.57], [2.96, 13.54, 30.78], [2.94, 15.59, 28.96], [4.36, 13.5, 28.44], [2.03, 15.81, 25.47], [2.97, 13.61, 26.21], [4.32, 11.49, 36.49], [2.95, 9.43, 35.52], [2.97, 11.49, 34.0], [4.33, 9.43, 33.15], [4.33, 11.49, 31.57], [2.97, 9.46, 30.76], [2.95, 11.49, 29.08], [4.32, 9.48, 28.4], [1.49, 11.49, 26.59], [2.81, 9.5, 25.81], [4.32, 7.38, 36.49], [2.95, 5.32, 35.52], [2.97, 7.38, 34.0], [4.33, 5.32, 33.15], [4.33, 7.38, 31.57], [2.94, 5.29, 30.82], [2.86, 7.39, 29.35], [4.28, 5.35, 28.53], [1.49, 7.32, 24.96], [2.87, 5.47, 26.07], [4.32, 3.27, 36.49], [2.95, 1.21, 35.52], [2.97, 3.27, 34.0], [4.33, 1.21, 33.15], [4.33, 3.27, 31.57], [2.96, 1.22, 30.77], [2.93, 3.27, 28.99], [4.34, 1.26, 28.43], [1.39, 3.52, 25.67], [2.95, 1.36, 26.04], [4.32, 19.71, 36.49], [2.95, 17.65, 35.52], [2.97, 19.71, 34.0], [4.33, 17.65, 33.15], [4.33, 19.71, 31.57], [2.96, 17.65, 30.8], [2.95, 19.72, 29.11], [4.36, 17.69, 28.5], [1.58, 19.89, 26.62], [2.96, 17.92, 26.33]], "relaxed_positions_A": [[2.54, 5.03, 6.96], [1.08, 2.45, 6.98], [2.56, 20.45, 6.96], [1.09, 7.61, 6.99], [2.76, 3.22, 6.82], [0.88, 0.65, 6.71], [2.71, 8.36, 6.77], [0.9, 5.85, 6.75], [5.45, 10.28, 8.28], [3.67, 7.72, 8.29], [5.46, 5.15, 8.28], [3.66, 2.59, 8.31], [0.04, 8.32, 8.34], [3.65, 5.78, 8.32], [5.44, 3.2, 8.33], [3.65, 0.69, 8.32], [2.73, 5.14, 9.93], [0.92, 2.58, 9.94], [2.74, 0.01, 9.94], [0.92, 7.72, 9.94], [2.78, 3.17, 9.92], [0.9, 0.63, 9.9], [2.71, 8.34, 9.91], [0.91, 5.81, 9.91], [5.48, 10.27, 11.49], [3.65, 7.72, 11.49], [0.01, 5.16, 11.49], [3.65, 2.59, 11.49], [0.04, 8.31, 11.49], [3.65, 5.77, 11.49], [5.44, 3.21, 11.49], [3.66, 0.69, 11.49], [2.74, 5.14, 13.07], [0.91, 2.58, 13.07], [2.75, 0.02, 13.07], [0.92, 7.72, 13.07], [2.78, 3.17, 13.07], [0.91, 0.64, 13.07], [2.7, 8.34, 13.07], [0.92, 5.83, 13.07], [5.48, 10.27, 14.66], [3.65, 7.72, 14.66], [0.01, 5.16, 14.66], [3.65, 2.59, 14.66], [0.04, 8.31, 14.66], [3.65, 5.77, 14.66], [5.44, 3.21, 14.66], [3.66, 0.69, 14.66], [2.74, 5.14, 16.24], [0.91, 2.58, 16.24], [2.75, 0.02, 16.24], [0.92, 7.72, 16.24], [2.78, 3.17, 16.24], [0.91, 0.64, 16.24], [2.7, 8.34, 16.24], [0.92, 5.83, 16.24], [5.48, 10.27, 17.82], [3.65, 7.72, 17.82], [0.01, 5.16, 17.82], [3.65, 2.59, 17.82], [0.04, 8.31, 17.82], [3.65, 5.77, 17.82], [5.44, 3.21, 17.82], [3.66, 0.69, 17.82], [2.73, 5.13, 19.39], [0.91, 2.58, 19.4], [2.74, 0.02, 19.4], [0.93, 7.72, 19.37], [2.77, 3.18, 19.39], [0.91, 0.63, 19.4], [2.71, 8.34, 19.39], [0.92, 5.82, 19.4], [0.01, 10.28, 20.97], [3.67, 7.72, 20.96], [5.47, 5.15, 20.98], [3.65, 2.58, 20.96], [0.04, 8.33, 20.92], [3.64, 5.78, 20.97], [5.44, 3.2, 20.98], [3.64, 0.68, 20.98], [2.7, 5.17, 22.56], [0.92, 2.59, 22.6], [2.71, 0.01, 22.58], [0.94, 7.74, 22.46], [2.77, 3.22, 22.54], [0.91, 0.65, 22.57], [2.72, 8.35, 22.52], [0.89, 5.84, 22.55], [5.48, 10.25, 24.07], [3.76, 7.78, 24.1], [5.4, 5.18, 24.14], [3.79, 2.55, 23.95], [0.08, 8.34, 23.98], [3.59, 5.87, 24.09], [5.47, 3.26, 24.15], [3.68, 0.73, 24.05], [2.54, 15.3, 6.96], [1.08, 12.72, 6.98], [2.56, 10.17, 6.96], [1.09, 17.89, 6.99], [2.76, 13.49, 6.82], [0.88, 10.92, 6.71], [2.71, 18.64, 6.77], [0.9, 16.13, 6.75], [5.45, 0.0, 8.28], [3.67, 17.99, 8.29], [5.46, 15.43, 8.28], [3.67, 12.86, 8.31], [0.04, 18.6, 8.34], [3.65, 16.06, 8.32], [5.44, 13.48, 8.33], [3.65, 10.96, 8.32], [2.73, 15.41, 9.93], [0.92, 12.86, 9.94], [2.74, 10.29, 9.94], [0.92, 17.99, 9.94], [2.78, 13.45, 9.92], [0.9, 10.91, 9.9], [2.71, 18.61, 9.91], [0.91, 16.09, 9.91], [5.48, 20.55, 11.49], [3.65, 17.99, 11.49], [0.01, 15.43, 11.49], [3.65, 12.86, 11.49], [0.04, 18.59, 11.49], [3.65, 16.05, 11.49], [5.44, 13.48, 11.49], [3.66, 10.96, 11.49], [2.74, 15.41, 13.07], [0.92, 12.86, 13.07], [2.75, 10.29, 13.07], [0.92, 18.0, 13.07], [2.78, 13.45, 13.07], [0.91, 10.91, 13.07], [2.7, 18.62, 13.07], [0.92, 16.1, 13.07], [5.48, 20.55, 14.66], [3.65, 17.99, 14.66], [0.01, 15.43, 14.66], [3.65, 12.86, 14.66], [0.04, 18.59, 14.66], [3.65, 16.05, 14.66], [5.44, 13.48, 14.66], [3.66, 10.96, 14.66], [2.74, 15.41, 16.24], [0.92, 12.86, 16.24], [2.75, 10.29, 16.24], [0.92, 18.0, 16.24], [2.78, 13.45, 16.24], [0.91, 10.91, 16.24], [2.7, 18.62, 16.24], [0.92, 16.1, 16.24], [5.48, 20.55, 17.82], [3.65, 17.99, 17.82], [0.01, 15.43, 17.82], [3.65, 12.86, 17.82], [0.04, 18.59, 17.82], [3.65, 16.05, 17.82], [5.44, 13.48, 17.82], [3.66, 10.96, 17.82], [2.74, 15.41, 19.4], [0.92, 12.86, 19.39], [2.76, 10.29, 19.4], [0.92, 18.0, 19.4], [2.78, 13.45, 19.39], [0.93, 10.92, 19.39], [2.71, 18.62, 19.4], [0.92, 16.1, 19.4], [5.46, -0.0, 20.99], [3.65, 17.99, 20.98], [5.47, 15.43, 20.96], [3.66, 12.86, 20.96], [0.04, 18.59, 20.97], [3.64, 16.04, 20.98], [5.45, 13.48, 20.95], [3.68, 10.96, 20.98], [2.72, 15.39, 22.57], [0.94, 12.85, 22.54], [2.78, 10.3, 22.59], [0.91, 18.0, 22.57], [2.77, 13.44, 22.53], [0.96, 10.92, 22.55], [2.68, 18.62, 22.55], [0.91, 16.1, 22.57], [5.45, 20.53, 24.14], [3.64, 17.98, 24.11], [5.3, 15.36, 23.97], [3.65, 12.81, 24.09], [-0.02, 18.63, 24.04], [3.58, 16.04, 24.15], [5.37, 13.49, 23.98], [3.7, 10.94, 24.16], [1.58, 15.62, 36.58], [0.21, 13.56, 35.61], [0.23, 15.62, 34.09], [1.59, 13.57, 33.24], [1.59, 15.62, 31.66], [0.22, 13.57, 30.85], [0.23, 15.6, 29.06], [1.54, 13.52, 28.5], [4.4, 15.78, 26.53], [0.27, 13.68, 26.08], [1.58, 11.51, 36.58], [0.21, 9.46, 35.61], [0.23, 11.51, 34.09], [1.59, 9.46, 33.24], [1.59, 11.51, 31.66], [0.24, 9.44, 30.8], [0.23, 11.48, 29.19], [1.63, 9.45, 28.37], [4.27, 11.36, 26.38], [0.12, 9.0, 26.2], [1.58, 7.4, 36.58], [0.21, 5.35, 35.61], [0.23, 7.4, 34.09], [1.59, 5.35, 33.24], [1.59, 7.4, 31.66], [0.24, 5.36, 30.86], [0.25, 7.43, 28.91], [1.65, 5.36, 28.51], [3.47, 7.54, 27.08], [0.18, 5.85, 26.46], [1.58, 3.29, 36.58], [0.21, 1.24, 35.61], [0.23, 3.29, 34.09], [1.59, 1.24, 33.24], [1.59, 3.29, 31.66], [0.23, 1.25, 30.83], [0.27, 3.32, 29.12], [1.62, 1.27, 28.43], [4.3, 3.5, 26.69], [0.24, 1.39, 26.17], [1.58, 19.73, 36.58], [0.21, 17.67, 35.61], [0.23, 19.73, 34.09], [1.59, 17.68, 33.24], [1.59, 19.73, 31.66], [0.21, 17.67, 30.88], [0.24, 19.78, 29.21], [1.52, 17.7, 28.54], [4.36, 19.88, 26.74], [0.28, 17.87, 26.06], [4.32, 15.62, 36.58], [2.95, 13.56, 35.61], [2.96, 15.62, 34.09], [4.33, 13.57, 33.24], [4.33, 15.62, 31.66], [2.95, 13.57, 30.84], [2.93, 15.61, 29.02], [4.35, 13.54, 28.5], [2.08, 15.81, 25.45], [2.95, 13.59, 26.29], [4.32, 11.51, 36.58], [2.95, 9.46, 35.61], [2.96, 11.51, 34.09], [4.33, 9.46, 33.24], [4.33, 11.51, 31.66], [2.96, 9.49, 30.83], [2.94, 11.52, 29.13], [4.32, 9.5, 28.47], [1.46, 11.48, 26.63], [2.78, 9.48, 25.77], [4.32, 7.4, 36.58], [2.95, 5.35, 35.61], [2.96, 7.4, 34.09], [4.33, 5.35, 33.24], [4.33, 7.4, 31.66], [2.95, 5.33, 30.9], [2.89, 7.43, 29.42], [4.28, 5.38, 28.61], [1.43, 7.31, 25.01], [2.91, 5.48, 26.07], [4.32, 3.29, 36.58], [2.95, 1.24, 35.61], [2.96, 3.29, 34.09], [4.33, 1.24, 33.24], [4.33, 3.29, 31.66], [2.96, 1.25, 30.83], [2.93, 3.29, 29.09], [4.33, 1.28, 28.49], [1.37, 3.53, 25.66], [2.94, 1.33, 26.02], [4.32, 19.73, 36.58], [2.95, 17.67, 35.61], [2.96, 19.73, 34.09], [4.33, 17.68, 33.24], [4.33, 19.73, 31.66], [2.95, 17.67, 30.85], [2.94, 19.73, 29.17], [4.36, 17.7, 28.56], [1.55, 19.88, 26.67], [2.94, 17.93, 26.4]], "largest_force_eV_per_A": 0.06}, "notes_on_the_results": {"warnings": ["The joined cell has rearranged, moving an atom of Li in LiPd by 1.8 Å, and another search could end elsewhere.", "The crystals have begun to react or mix, and the values include that. These atoms have lost at least half of their shortest bonds to their own crystal, and are bonded to the other: 1 Li of LiPd (from Li to N)."]}, "run_times": ["structure search with the learned potential PET-MAD and D3 (292 atoms): 1,361 s on 16 vCPUs (AMD EPYC).", "r²SCAN+rVV10 potentials and edges of a bulk crystal in our DFT code (8 atoms): 8 s on 16 vCPUs (Intel Xeon).", "HSE06 band edges of a bulk crystal in our DFT code (8 atoms): 14 s on 16 vCPUs (Intel Xeon).", "r²SCAN+rVV10 relaxation of a slab in our DFT code, 3 runs (100 to 292 atoms): 178 to 3,007 s each on 16 vCPUs (AMD EPYC, Intel Xeon).", "r²SCAN+rVV10 single point of a slab in our DFT code (292 atoms): 442 s on 60 vCPUs (Intel Xeon).", "r²SCAN+rVV10 single point of a slab in our DFT code, 2 runs (100 to 192 atoms): 74 to 191 s each on 16 vCPUs (AMD EPYC)."]}